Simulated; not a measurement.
{"formula": "LaRuGa", "space_group": "P4/nmm", "property": "plasma frequency and Fermi velocity", "method": {"name": "r²SCAN", "program": "The DFT code and BoltzTraP2 26.3.1", "known_error": "In our tests on 28 metals, its plasma frequencies missed the measured ones by 13% in the median and were mostly too high, most of all in the magnets Fe and FeSn, at 1.7 and 2.6 times the measured."}, "notes": ["BoltzTraP2 interpolated the bands from 360 irreducible k-points. The sums over the Fermi surface are at 300 K, without spin–orbit coupling. The plasma frequency is Drude's, unscreened. All electrons are taken to have one mean free path λ, which isn't calculated. Correlations that make electrons heavier are left out."], "caution": "The crystal's structure or ground state is in some doubt; see the notes after the results.", "values": {"plasma_frequency_eV": 2.12, "rms_fermi_velocity_1e5_m_per_s": 3.21, "resistivity_times_mean_free_path_1e-16_ohm_m2": 38.5, "lowest_plasma_frequency_eV": 1.97, "highest_plasma_frequency_eV": 2.18, "resistivity_times_mean_free_path_along_best_axis_1e-16_ohm_m2": 37.8, "resistivity_times_mean_free_path_along_worst_axis_1e-16_ohm_m2": 40.1}, "structure": {"origin_choice": 2, "cell": {"a": 4.491, "c": 6.828}, "sites": [["La", "2c", 0.25, 0.25, 0.2898], ["Ru", "2a", 0.75, 0.25, 0], ["Ga", "2c", 0.25, 0.25, 0.82]], "relaxed_in": "r²SCAN", "starting_structure": "a guess, made by putting other elements into another crystal's structure, and relaxing or resizing it with learned potentials"}, "ground_state": {"method": "r²SCAN", "program": "dft", "energy_above_hull_meV_per_atom": 0, "magnetic_order": "none"}, "notes_on_the_results": {"notes": ["The plasma frequency is 2.18 eV in the ab plane and 1.97 along c, with a root mean square of 2.12. On their own k-mesh, these sums have 0.38 states per eV and atom at the Fermi level.", "The resistivity times λ is 37.8 × 10⁻¹⁶ Ω m² in the ab plane and 40.1 along c, with a harmonic mean of 38.5.", "The remaining notes are on the crystal's structure and ground state.", "Learned potentials relaxed some other structures of this formula and put them higher, and DFT didn't calculate them, so one may still be lower."]}, "run_times": {"this_property": ["r²SCAN single point with band energies, 2 runs (6 atoms, 288 k-points): 12 s (bands at 65 k-points) and 13 s (bands at 147 k-points) on 4 vCPUs (AMD EPYC).", "r²SCAN single point with band energies, 3 runs (6 atoms, 288 k-points): from 8 s to 8 s (both of those: bands at 320 k-points) on 16 vCPUs (AMD EPYC), summing to 24 s.", "BoltzTraP2, band interpolation and Boltzmann transport, 3 runs (6 atoms, 5 bands): from 2 s (65 irreducible k-points) to 3 s (360 irreducible k-points) on 4 vCPUs (Intel Xeon), summing to 7 s.", "Together these used 8.5 vCPU-minutes."]}}